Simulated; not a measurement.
{"material": "Pnnm InS(101) on C2/m BaBiO₃(001)", "family": "junctions of semiconductors and insulators", "design": {"substrate": "BaBiO3", "film": "InS", "fit": 1}, "method": "One abrupt interface between two stoichiometric slabs in vacuum, at 0 K, with the film strained to the substrate. Indices are on the axes of each space group's standard setting. Each crystal was relaxed beforehand in r²SCAN+rVV10 in VASP. The learned potential PET-MAD ranked its faces and endings, and with D3 chose the arrangement, and but for magnetic metals and some other magnets set the film's thinning and inner displacements and each slab's far face, which DFT holds as they are. r²SCAN+rVV10 in our DFT code (PAW, 480 eV, dipole correction) relaxed up to 6 Å on each side of the interface, and the same atoms of each slab alone, for up to three pairs of endings. The values are those of the pair with the highest work of separation less the cost of its two cuts, which is the potential's less what the bare slabs gain in DFT. Band edges are those of the unstrained bulk crystals in HSE06, plus any spin–orbit shift from r²SCAN in VASP, lined up by the atoms' potentials in each slab's middle, and followed to the interface along any field there.", "check_against_measurements": {"summary": "The valence offsets were compared with published measurements on 103 pairs, whatever face was measured, and the conduction offsets on 40, many of them derived from measured gaps. They were 0.91 and 0.93 eV off (root mean square). Half of the valence offsets were within 0.38 eV, but 19 missed by over 1 eV, and the worst by 3.9 eV. Sorted afterwards, those with a face that is said to be made neutral by a partly filled plane, or with a warning of a field, did no better than predicting no change, and those with a gap of over 6 eV were about 1.2 eV off. The work and the dipole are unchecked. About a fifth of the library was added after this comparison: most of its magnets, ordered alloys and semimetals, every crystal of over 24 atoms, and those with Pr, Nd or a noble gas.", "properties": {"valence offset": {"bar": "missed, with a mean error in a change of 0.92 eV, against a bar of 0.35 and 1.76 for predicting no change", "least_change_taken_as_resolved": "0.95 eV"}, "conduction offset": {"bar": "missed, with a mean error in a change of 0.70 eV, against a bar of 0.35 and 1.42 for predicting no change", "least_change_taken_as_resolved": "0.95 eV"}}}, "known_limit": "Our DFT code often warns that a k-mesh, which is shifted off Γ, lacks the crystal's symmetry. For 107 bulk crystals with that warning, the HSE06 gaps were within 0.1 eV of VASP's. Its effect on the slabs is untested.", "warnings": ["Spin–orbit coupling may close or invert BaBiO₃'s gap, which these edges don't allow for, so they may be out by a few tenths of an eV.", "Nothing tests how far the two crystals would react in time, or whether this interface could be grown. Other faces, endings or oxygen contents can give very different values."], "caution": "Some of these results are doubtful; see the notes after them.", "substrate": {"formula": "BaBiO3", "space_group": "C2/m", "lattice_lengths_A": [10.615, 6.133, 6.196], "face": "(001)", "cells_in_the_ending": 2, "outer_planes_before_relaxing": "Bi, O₂ at 0.9 Å, Ba₂O₄ at 1.4 Å, Bi₂ at 2.5 Å", "on_the_relaxed_bare_face": "each element's outermost atom lies at a depth of 0.0 Å for Bi, 0.7 Å for O and 1.1 Å for Ba", "hse06_gap_eV": 0.59, "r2scan_rvv10_gap_without_spin_orbit_coupling_eV": 0.24, "spin_orbit_coupling_included": true, "bare_ionisation_energy_eV": 3.84, "bare_electron_affinity_eV": 3.25}, "film": {"formula": "InS", "space_group": "Pnnm", "lattice_lengths_A": [4.488, 10.7, 3.954], "face": "(101)", "cells_in_the_ending": 1, "outer_planes_before_relaxing": "In₂, S₄ at 0.4 Å, In₂ at 0.7 Å, In₂ at 3.0 Å", "on_the_relaxed_bare_face": "each element's outermost atom lies at a depth of 0.0 Å for S and 0.3 Å for In", "note": "The lattice lengths are the unstrained crystal's, and the bare levels the strained film's.", "hse06_gap_eV": 1.89, "r2scan_rvv10_gap_without_spin_orbit_coupling_eV": 1.48, "spin_orbit_coupling_included": true, "bare_ionisation_energy_eV": 5.86, "bare_electron_affinity_eV": 3.98}, "fit": "1 cell of InS(101) on 2 of BaBiO₃(001), with [10-1] along [010], in 65.1 Å² and 164 atoms; the film is strained by +2.5% and −0.8% in the plane and −0.4% along its normal", "values": {"valence_offset_eV": -0.41, "conduction_offset_eV": 0.89, "work_of_separation_J_per_m2": 1.27, "shortest_distance_across_A": 2.04, "interface_dipole_eV": 1.62, "alignment": "straddling (type I), with the lower conduction edge in BaBiO₃ and the higher valence edge in BaBiO₃"}, "standard_errors": {}, "definitions": {"valence_offset_eV": "The film's valence edge less the substrate's.", "conduction_offset_eV": "The film's conduction edge less the substrate's.", "work_of_separation_J_per_m2": "The energy to part the interface into two relaxed slabs, with the film still strained.", "shortest_distance_across_A": "The shortest distance between an atom of the substrate and one of the film.", "interface_dipole_eV": "How far joining raises the film's levels against the substrate's, from where a common vacuum level puts them."}, "search": ["the learned potential PET-MAD, with D3's dispersion, relaxed 32 placings, and has a work of separation of 1.38 J/m² for this one", "BaBiO₃(001) is made neutral by a partly filled outer plane, and ends, before relaxing and in 2 cells of its face, in Bi, O₂ at 0.9 Å, Ba₂O₄ at 1.4 Å, Bi₂ at 2.5 Å", "InS ends, before relaxing and in one cell of its face, in In₂, S₄ at 0.4 Å, In₂ at 0.7 Å, In₂ at 3.0 Å"], "other_endings": [], "bonding": "shortest distance across 2.04 Å (In–O, the film's atom first); contacts within 1.17 times their covalent radii and 0.7 Å of both atoms' shortest: In–O 7.7 per nm² at 2.04–2.22 Å, In–Bi 1.5 per nm² at 3.10 Å, S–Ba 6.1 per nm² at 3.32–3.45 Å", "structure": {"cell_A": [[3.068, 5.31, 0.0], [-9.191, 5.31, 0.0], [0.0, 0.0, 60.48]], "symbols": "Bi O O Ba Ba O O O O Bi Bi O O O O Ba Ba O O Bi Bi O O Ba Ba O O O O Bi Bi O O O O Ba Ba O O Bi Bi O O Ba Ba O O O O Bi Bi O O O O Ba Ba O O Bi Bi O O Ba Ba O O O O Bi Bi O O O O Ba Ba O O Bi Bi O O Ba Ba O O O O Bi Bi O O O O Ba Ba O O Bi In In S S S S In In In In S S S S In In In In S S S S In In In In S S S S In In In In S S S S In In In In S S S S In In In In S S S S In In In In S S S S In In", "substrate_atoms": 100, "positions_from_the_learned_potential_A": [[-5.9, 6.88, 6.51], [-0.72, 0.74, 7.18], [-4.17, 5.95, 7.07], [-2.46, 8.42, 7.6], [-0.23, 3.38, 7.57], [-2.85, 3.33, 7.89], [-6.97, 5.79, 7.91], [-5.45, 8.48, 7.76], [-1.29, 5.94, 7.85], [-2.92, 5.17, 8.8], [-5.91, 10.45, 8.69], [-0.06, 1.66, 9.83], [-4.65, 4.53, 9.8], [-3.14, 7.02, 9.82], [1.5, 4.32, 9.54], [-5.92, 6.99, 10.1], [0.21, 6.84, 9.89], [-1.66, 4.42, 10.36], [-4.8, 9.72, 10.3], [-2.87, 8.74, 11.31], [0.15, 3.4, 11.26], [-7.21, 7.71, 12.25], [-1.08, 7.71, 12.25], [-2.92, 5.23, 12.6], [-9.05, 5.23, 12.6], [0.39, 5.14, 12.82], [-4.25, 7.71, 12.82], [-5.74, 5.14, 12.82], [-1.19, 2.4, 12.82], [-2.92, 1.69, 13.83], [-5.98, 7.0, 13.83], [-6.22, 8.85, 14.83], [-1.58, 6.28, 14.83], [-3.16, 3.54, 14.83], [-7.71, 6.28, 14.83], [-5.98, 3.45, 15.05], [0.15, 3.45, 15.05], [-1.68, 0.97, 15.41], [-4.75, 6.28, 15.41], [-2.94, 5.24, 16.35], [-9.07, 5.24, 16.35], [-4.19, 9.5, 17.3], [-1.13, 4.19, 17.3], [-2.96, 1.71, 17.65], [-6.02, 7.02, 17.65], [0.35, 1.62, 17.87], [-4.29, 4.2, 17.87], [-2.71, 6.93, 17.87], [1.84, 4.2, 17.87], [0.11, 3.48, 18.88], [-6.02, 3.48, 18.88], [-6.27, 5.34, 19.88], [-1.62, 2.76, 19.88], [-0.14, 5.34, 19.88], [-4.69, 8.07, 19.88], [-2.95, 5.25, 20.1], [-6.01, 10.56, 20.1], [1.34, 2.77, 20.46], [-4.79, 2.77, 20.46], [-2.98, 1.72, 21.4], [-6.04, 7.03, 21.4], [-4.23, 5.99, 22.35], [1.9, 5.99, 22.35], [0.06, 3.51, 22.7], [-6.07, 3.51, 22.7], [-5.82, 8.73, 22.92], [-1.27, 5.99, 22.92], [-2.76, 3.42, 22.92], [-7.4, 5.99, 22.92], [-6.06, 10.58, 23.93], [-3.0, 5.27, 23.93], [-3.24, 7.13, 24.93], [1.4, 4.56, 24.93], [-0.18, 1.82, 24.93], [-4.73, 4.56, 24.93], [-3.0, 1.73, 25.15], [-6.06, 7.04, 25.15], [-7.9, 4.56, 25.51], [-1.77, 4.56, 25.51], [0.03, 3.53, 26.53], [-3.06, 8.84, 26.47], [-4.2, 2.5, 27.35], [-7.43, 7.84, 27.42], [-9.18, 5.31, 27.77], [-3.18, 5.36, 27.55], [-5.95, 5.19, 27.9], [-1.23, 2.51, 28.02], [0.29, 5.14, 28.02], [-4.42, 7.88, 27.92], [-6.2, 7.14, 29.06], [-3.09, 1.81, 28.98], [-3.57, 3.95, 29.81], [-8.14, 6.31, 30.14], [-6.4, 9.13, 30.12], [-2.19, 6.57, 29.7], [0.2, 3.51, 30.33], [-6.24, 3.67, 30.13], [-4.97, 6.26, 31.0], [1.12, 5.56, 31.98], [-3.01, 5.39, 31.17], [0.5, 6.28, 53.69], [-3.58, 5.1, 53.69], [-4.27, 9.33, 53.96], [-7.74, 7.79, 53.97], [-4.43, 2.65, 53.84], [-1.19, 4.32, 53.83], [0.17, 0.41, 53.54], [-5.43, 7.19, 53.53], [-0.95, 3.8, 51.31], [-1.94, 7.91, 51.32], [-5.71, 6.91, 50.93], [-9.12, 5.34, 50.94], [-2.82, 5.48, 50.93], [-2.61, 1.82, 50.92], [1.67, 3.27, 50.6], [-6.77, 4.6, 50.6], [-2.37, 1.49, 48.36], [-3.23, 5.54, 48.37], [-7.09, 4.59, 48.03], [-7.36, 8.3, 48.03], [-4.2, 3.19, 47.95], [-0.86, 4.79, 47.95], [0.27, 0.97, 47.62], [-4.99, 7.55, 47.61], [-0.64, 4.48, 45.41], [-4.57, 3.22, 45.41], [-5.37, 7.58, 45.07], [-8.7, 5.98, 45.07], [-2.47, 6.18, 45.0], [-2.2, 2.47, 44.99], [2.0, 3.96, 44.66], [-6.33, 5.23, 44.66], [-1.99, 2.16, 42.45], [-2.84, 6.21, 42.45], [-6.71, 5.26, 42.11], [-6.97, 8.97, 42.12], [-3.81, 3.86, 42.04], [-0.48, 5.46, 42.04], [0.66, 1.64, 41.7], [-4.61, 8.22, 41.7], [-0.26, 5.15, 39.49], [-4.18, 3.89, 39.5], [-4.98, 8.25, 39.16], [-8.31, 6.64, 39.16], [-2.08, 6.85, 39.08], [-1.82, 3.14, 39.08], [2.39, 4.63, 38.75], [-5.95, 5.9, 38.74], [-1.55, 2.92, 36.46], [-2.45, 6.98, 36.52], [-6.36, 5.95, 36.23], [-6.65, 9.65, 36.19], [-3.43, 4.6, 36.44], [-0.05, 6.24, 36.08], [1.02, 2.31, 35.66], [-4.29, 8.97, 35.7], [-0.1, 5.9, 33.56], [-3.93, 4.49, 34.0], [-4.66, 9.01, 33.16], [-7.95, 7.24, 33.17], [-1.79, 7.64, 33.15], [-1.51, 3.78, 33.5], [-6.06, 10.57, 31.67], [-5.55, 6.64, 33.01]], "relaxed_positions_A": [[-5.9, 6.88, 6.51], [-0.72, 0.74, 7.18], [-4.17, 5.95, 7.07], [-2.46, 8.42, 7.6], [-0.23, 3.38, 7.57], [-2.85, 3.33, 7.89], [-6.97, 5.79, 7.91], [-5.45, 8.48, 7.76], [-1.29, 5.94, 7.85], [-2.92, 5.17, 8.8], [-5.91, 10.45, 8.69], [-0.06, 1.66, 9.83], [-4.65, 4.53, 9.8], [-3.14, 7.02, 9.82], [1.5, 4.32, 9.54], [-5.92, 6.99, 10.1], [0.21, 6.84, 9.89], [-1.66, 4.42, 10.36], [-4.8, 9.72, 10.3], [-2.87, 8.74, 11.31], [0.15, 3.4, 11.26], [-7.21, 7.71, 12.25], [-1.08, 7.71, 12.25], [-2.92, 5.23, 12.6], [-9.05, 5.23, 12.6], [0.39, 5.14, 12.82], [-4.25, 7.71, 12.82], [-5.74, 5.14, 12.82], [-1.19, 2.4, 12.82], [-2.92, 1.69, 13.83], [-5.98, 7.0, 13.83], [-6.22, 8.85, 14.83], [-1.58, 6.28, 14.83], [-3.16, 3.54, 14.83], [-7.71, 6.28, 14.83], [-5.98, 3.45, 15.05], [0.15, 3.45, 15.05], [-1.68, 0.97, 15.41], [-4.75, 6.28, 15.41], [-2.94, 5.24, 16.35], [-9.07, 5.24, 16.35], [-4.19, 9.5, 17.3], [-1.13, 4.19, 17.3], [-2.96, 1.71, 17.65], [-6.02, 7.02, 17.65], [0.35, 1.62, 17.87], [-4.29, 4.2, 17.87], [-2.71, 6.93, 17.87], [1.84, 4.2, 17.87], [0.11, 3.48, 18.88], [-6.02, 3.48, 18.88], [-6.27, 5.34, 19.88], [-1.62, 2.76, 19.88], [-0.14, 5.34, 19.88], [-4.69, 8.07, 19.88], [-2.95, 5.25, 20.1], [-6.01, 10.56, 20.1], [1.34, 2.77, 20.46], [-4.79, 2.77, 20.46], [-2.98, 1.72, 21.4], [-6.04, 7.03, 21.4], [-4.23, 5.99, 22.35], [1.9, 5.99, 22.35], [0.06, 3.51, 22.7], [-6.07, 3.51, 22.7], [-5.82, 8.73, 22.92], [-1.27, 5.99, 22.92], [-2.76, 3.42, 22.92], [-7.4, 5.99, 22.92], [-6.06, 10.58, 23.93], [-3.0, 5.27, 23.93], [-3.24, 7.13, 24.93], [1.4, 4.56, 24.93], [-0.18, 1.82, 24.93], [-4.73, 4.56, 24.93], [-3.0, 1.73, 25.15], [-6.06, 7.04, 25.15], [-7.9, 4.56, 25.51], [-1.77, 4.56, 25.51], [0.01, 3.54, 26.53], [-3.04, 8.83, 26.45], [-4.19, 2.51, 27.35], [-7.43, 7.83, 27.5], [-9.2, 5.32, 27.71], [-3.18, 5.35, 27.54], [-6.0, 5.28, 27.97], [-1.23, 2.51, 28.02], [0.29, 5.15, 28.03], [-4.5, 7.84, 27.98], [-6.21, 7.12, 29.05], [-3.08, 1.82, 29.02], [-3.59, 3.97, 29.76], [-8.04, 6.28, 30.03], [-6.35, 9.04, 30.04], [-2.18, 6.53, 29.64], [0.17, 3.53, 30.26], [-6.23, 3.63, 30.1], [-5.12, 6.34, 30.8], [1.18, 5.56, 31.85], [-3.08, 5.43, 31.12], [0.47, 6.21, 53.61], [-3.61, 5.03, 53.61], [-4.3, 9.26, 53.88], [-7.77, 7.72, 53.89], [-4.46, 2.58, 53.76], [-1.22, 4.25, 53.75], [0.14, 0.34, 53.46], [-5.46, 7.12, 53.45], [-0.98, 3.73, 51.23], [-1.96, 7.84, 51.24], [-5.74, 6.84, 50.86], [-9.15, 5.27, 50.86], [-2.85, 5.41, 50.85], [-2.64, 1.75, 50.85], [1.64, 3.2, 50.52], [-6.8, 4.53, 50.52], [-2.4, 1.42, 48.28], [-3.25, 5.47, 48.29], [-7.12, 4.52, 47.95], [-7.39, 8.23, 47.95], [-4.22, 3.12, 47.87], [-0.89, 4.72, 47.87], [0.24, 0.9, 47.54], [-5.02, 7.48, 47.53], [-0.67, 4.41, 45.33], [-4.6, 3.15, 45.33], [-5.4, 7.51, 44.99], [-8.73, 5.91, 44.99], [-2.5, 6.11, 44.92], [-2.23, 2.4, 44.91], [1.97, 3.89, 44.58], [-6.36, 5.16, 44.58], [-2.01, 2.09, 42.37], [-2.87, 6.14, 42.38], [-6.74, 5.19, 42.04], [-7.0, 8.9, 42.04], [-3.84, 3.79, 41.96], [-0.5, 5.39, 41.96], [0.63, 1.57, 41.62], [-4.64, 8.15, 41.62], [-0.29, 5.08, 39.41], [-4.21, 3.82, 39.42], [-5.01, 8.18, 39.08], [-8.34, 6.57, 39.08], [-2.11, 6.78, 39.01], [-1.85, 3.07, 39.0], [2.36, 4.56, 38.67], [-5.98, 5.83, 38.67], [-1.57, 2.83, 36.45], [-2.46, 6.93, 36.46], [-6.39, 5.93, 36.13], [-6.65, 9.6, 36.1], [-3.43, 4.53, 36.34], [-0.08, 6.18, 35.94], [1.0, 2.29, 35.58], [-4.29, 8.93, 35.65], [-0.08, 5.91, 33.41], [-3.97, 4.49, 33.93], [-4.66, 8.99, 33.07], [-7.99, 7.26, 33.06], [-1.74, 7.66, 32.96], [-1.54, 3.85, 33.23], [-6.0, 10.56, 31.62], [-5.6, 6.63, 32.92]], "largest_force_eV_per_A": 0.059}, "notes_on_the_results": {"warnings": ["BaBiO₃'s bare levels, and so the dipole, are those of its partly filled plane, and may be far from a real surface's. So may the line-up, where the crystals hardly bond.", "The joined cell has rearranged, moving an atom of O in BaBiO₃ by 1.5 Å and an atom of In in InS by 1.2 Å, and another search could end elsewhere.", "The crystals have begun to react or mix, and the values include that. These atoms have lost at least half of their shortest bonds to their own crystal, and are bonded to the other: 1 O of BaBiO₃ (from Bi to In)."]}, "run_times": ["structure search with the learned potential PET-MAD and D3 (164 atoms): 413 s on 16 vCPUs (AMD EPYC).", "r²SCAN+rVV10 potentials and edges of a bulk crystal in our DFT code, 2 runs (8 to 10 atoms): 6 to 10 s each on 16 vCPUs (Intel Xeon).", "HSE06 band edges of a bulk crystal in our DFT code, 2 runs (8 to 10 atoms): 8 to 16 s each on 16 vCPUs (AMD EPYC).", "r²SCAN+rVV10 relaxation of a slab in our DFT code, 3 runs (64 to 164 atoms): 43 to 1,526 s each on 16 vCPUs (AMD EPYC, Intel Xeon).", "r²SCAN+rVV10 single point of a slab in our DFT code, 3 runs (64 to 164 atoms): 22 to 148 s each on 16 vCPUs (AMD EPYC, Intel Xeon)."]}